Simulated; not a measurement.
{"formula": "RbZn2P3O10", "space_group": "C2/c", "property": "Bader charges", "method": {"name": "r²SCAN, with Bader's analysis of the density", "program": "our DFT code", "known_error": "In our tests on over 100 crystals, our DFT code's and VASP's mean charges of an element differed by 0.01 e in the median, and by about 0.3 e at most, in perchlorates, where our DFT code's match a calculation with all the electrons."}, "notes": ["Sites are numbered by element in the order of the structure's list, and are given only where an element's atoms differ by 0.05 e or more.", "A Bader charge is not an oxidation state: in a salt it's usually smaller, and in an alloy it also counts how the atoms share the space.", "Our own script averages the atoms' charges, and gives any maximum of the density on a bond between two like atoms of a non-metal or metalloid to those atoms.", "The remaining notes are on the crystal's structure and ground state.", "The gap in r²SCAN is typically 20 to 30% too narrow, by our tests."], "structure": {"cell": {"a": 12.581, "b": 9.235, "c": 9.42, "beta": 115.89}, "sites": [["Rb", "4e", 0, 0.2026, 0.25], ["Zn", "8f", 0.2312, 0.048, 0.0514], ["P", "4e", 0, 0.6002, 0.25], ["P", "8f", 0.1657, 0.1926, 0.7268], ["O", "8f", 0.0483, 0.2956, 0.6576], ["O", "8f", 0.0985, 0.4873, 0.8703], ["O", "8f", 0.1462, 0.0782, 0.8285], ["O", "8f", 0.1638, 0.1313, 0.5769], ["O", "8f", 0.2289, 0.21, 0.1821]], "relaxed_in": "r²SCAN", "starting_structure": "a guess, made by putting other elements into another crystal's structure, and relaxing or resizing it with learned potentials"}, "values": {"mean_charges_e": {"Rb": 0.92, "Zn": 1.41, "P": 3.87, "O": -1.54}, "charges_of_unlike_sites_e": {"O1": -1.6, "O2": -1.52, "O3": -1.52, "O4": -1.52, "O5": -1.52}, "mean_basin_volumes_Å3": {"Rb": 28.2, "Zn": 11.2, "P": 2.9, "O": 17.9}}, "ground_state": {"method": "r²SCAN", "program": "our DFT code", "energy_above_hull_meV_per_atom": 0, "magnetic_order": "none"}, "notes_on_the_results": {"notes": ["The basins leave out 3% of the cell, where the density is under 0.001 electrons per bohr³."]}, "run_times": {"this_property": ["Our DFT code, r²SCAN single point with Bader charges (32 atoms, 84 k-points): 49 s on 16 vCPUs (Intel Xeon)."]}}